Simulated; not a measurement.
{"series": "Adsorption of Hacac on α-Al₂O₃(0001)", "what_changes": "how the surface is ended", "about": "These values are gathered from the members' own records, and the series may have further members that aren't given here. A pair of members is compared in the methods that have both. The methods disagree on it if two put it in opposite orders, each by more than any stated margin, and it's otherwise too close to tell if one is within that margin. Signs are counted likewise. A percentage is null where the mean size is within the margin. Agreement between methods doesn't show that they're right.", "quantities": [{"quantity": "adsorption energy, in eV", "methods_and_checks": ["Plane-wave PAW DFT, with one adsorbate in a periodic slab's cell. A learned potential proposed the poses, r²SCAN+rVV10 relaxed the best, and the other functionals took its lowest structure, which they relaxed again on metals and left as it was elsewhere, so another form may be lower in them. Each value is for the lowest structure found in which the adsorbate stays whole, counted from the clean slab and the free adsorbate, and is negative for binding. A member that reacted in every start, or in effect in its lowest structure, is missing. Reactions weren't searched for and no barrier was calculated, so a member with no remark on a lower product may be only metastable too. Members can also differ in their cell, as each one's coverage shows, and unlike surfaces in their slab's thickness and in how fully they're ended."], "members": [{"member": "bare α-Al₂O₃(0001)", "note": "0.7 per nm²; O bonded to the surface's Al at 1.92 Å; the search also met a lower product of a reaction, at -3.13 eV in r²SCAN+rVV10", "r²SCAN+rVV10": -2.11, "rev-vdW-DF2": -1.85, "RPBE-D3": -1.8, "HSE06-D3": -2.15, "ωB97M-V": -2.17}, {"member": "chlorinated α-Al₂O₃(0001), with 5.1 terminal Cl and 5.1 bridging OH per nm²", "note": "0.7 per nm²; O bonded to the surface's Al at 1.91 Å, hydrogen-bonded; its class is unchecked against measurements", "r²SCAN+rVV10": -1.18, "rev-vdW-DF2": -0.96, "RPBE-D3": -0.75, "HSE06-D3": -1.09, "ωB97M-V": -1.23}, {"member": "fluorinated α-Al₂O₃(0001), with 15.3 bridging F per nm²", "note": "0.7 per nm²; no bond to the surface; its class is unchecked against measurements", "r²SCAN+rVV10": -0.48, "rev-vdW-DF2": -0.39, "RPBE-D3": -0.43, "HSE06-D3": -0.52, "ωB97M-V": -0.51}, {"member": "fluorinated α-Al₂O₃(0001), with 5.1 terminal F and 5.1 bridging F per nm²", "note": "0.7 per nm²; O bonded to the surface's Al at 1.84 Å, with 1 Al–F bond of the slab opened; its class is unchecked against measurements", "r²SCAN+rVV10": -1.89, "rev-vdW-DF2": -1.53, "RPBE-D3": -1.26, "HSE06-D3": -1.7, "ωB97M-V": -1.87}, {"member": "hydroxylated α-Al₂O₃(0001), with 15.3 bridging OH per nm²", "note": "0.7 per nm²; hydrogen-bonded; its class is unchecked against measurements", "r²SCAN+rVV10": -0.84, "rev-vdW-DF2": -0.74, "RPBE-D3": -0.82, "HSE06-D3": -0.87, "ωB97M-V": -0.88}, {"member": "hydroxylated α-Al₂O₃(0001), with 5.1 terminal OH and 5.1 bridging OH per nm²", "note": "0.7 per nm²; O bonded to the surface's Al at 1.85 Å, hydrogen-bonded, with 1 O–H bond of the slab opened; its class is unchecked against measurements", "r²SCAN+rVV10": -1.53, "rev-vdW-DF2": -1.3, "RPBE-D3": -1.17, "HSE06-D3": -1.45, "ωB97M-V": -1.48}], "agreement": {"margin": 0.05, "all methods": {"on_each_member's_sign": {"agree": 6, "disagree": 0}, "on_each_pair's_order": {"agree": 14, "disagree": 1}}, "rev-vdW-DF2 against r²SCAN+rVV10": {"on_each_member's_sign": {"agree": 6, "disagree": 0}, "on_each_pair's_order": {"agree": 15, "disagree": 0}, "mean_difference": 0.21, "mean_absolute_difference_as_percent_of_the_mean_size": 15.7, "mean_absolute_difference_in_changes_between_members_as_percent_of_their_mean_size": 15.8}, "RPBE-D3 against r²SCAN+rVV10": {"on_each_member's_sign": {"agree": 6, "disagree": 0}, "on_each_pair's_order": {"agree": 14, "disagree": 1}, "mean_difference": 0.3, "mean_absolute_difference_as_percent_of_the_mean_size": 22.4, "mean_absolute_difference_in_changes_between_members_as_percent_of_their_mean_size": 36.4}, "HSE06-D3 against r²SCAN+rVV10": {"on_each_member's_sign": {"agree": 6, "disagree": 0}, "on_each_pair's_order": {"agree": 15, "disagree": 0}, "mean_difference": 0.0417, "mean_absolute_difference_as_percent_of_the_mean_size": 5.9, "mean_absolute_difference_in_changes_between_members_as_percent_of_their_mean_size": 14.2}, "ωB97M-V against r²SCAN+rVV10": {"on_each_member's_sign": {"agree": 6, "disagree": 0}, "on_each_pair's_order": {"agree": 15, "disagree": 0}, "mean_difference": -0.0183, "mean_absolute_difference_as_percent_of_the_mean_size": 3.1, "mean_absolute_difference_in_changes_between_members_as_percent_of_their_mean_size": 6.6}}}]}